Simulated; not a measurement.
{"material": "P-3m1 Sm₂O₂Se(01-11) on P-43m Cu₃VSe₄(100)", "family": "junctions of semiconductors and insulators", "design": {"substrate": "Cu3VSe4", "film": "Sm2O2Se", "fit": 1}, "method": "One abrupt interface between two stoichiometric slabs in vacuum, at 0 K, with the film strained to the substrate. Indices are on the axes of each space group's standard setting. Each crystal was relaxed beforehand in r²SCAN+rVV10 in VASP. The learned potential PET-MAD ranked its faces and endings, and with D3 chose the arrangement, and but for magnetic metals and some other magnets set the film's thinning and inner displacements and each slab's far face, which DFT holds as they are. r²SCAN+rVV10 in our DFT code (PAW, 480 eV, dipole correction) relaxed up to 6 Å on each side of the interface, and the same atoms of each slab alone, for up to three pairs of endings. The values are those of the pair with the highest work of separation less the cost of its two cuts, which is the potential's less what the bare slabs gain in DFT. That pair's bare substrate is then looked up in a table, made once beforehand, of the slabs that this library's calculations relaxed for the same cut of that face. The lowest in the same cell and on the same k-mesh is taken, unless one on another mesh, or in a smaller cell that tiles this one, is clearly lower. Any with more paired anions is passed over. The table's slab is run as it stands, in this cell and on this k-mesh, and here it's 0.22 J/m² lower than the search's own. So the work of separation, the substrate's bare levels and the dipole are that slab's. The bare film is the search's own, and may not be its lowest. The field that carries the joined cell's band edges to the interface is still fitted with the search's own slab. Band edges are those of the unstrained bulk crystals in HSE06, plus any spin–orbit shift, lined up by the atoms' potentials in each slab's middle, and followed to the interface along any field there. The spin–orbit shifts of Cu₃VSe₄ and Sm₂O₂Se are from r²SCAN in VASP.", "check_against_measurements": {"summary": "The valence offsets were compared with published measurements on 103 pairs, whatever face was measured, and the conduction offsets on 40, many of them derived from measured gaps. They were 0.91 and 0.93 eV off (root mean square). Half of the valence offsets were within 0.38 eV, but 19 missed by over 1 eV, and the worst by 3.9 eV. Sorted afterwards, those with a face that is said to be made neutral by a partly filled plane, or with a warning of a field, did no better than predicting no change, and those with a gap of over 6 eV were about 1.2 eV off. The work and the dipole are unchecked. About a fifth of the library was added after this comparison: most of its magnets, ordered alloys and semimetals, every crystal of over 24 atoms, and those with Pr, Nd or a noble gas.", "properties": {"valence offset": {"bar": "missed, with a mean error in a change of 0.92 eV, against a bar of 0.35 and 1.76 for predicting no change", "least_change_taken_as_resolved": "0.95 eV"}, "conduction offset": {"bar": "missed, with a mean error in a change of 0.70 eV, against a bar of 0.35 and 1.42 for predicting no change", "least_change_taken_as_resolved": "0.95 eV"}}}, "known_limit": "Where our DFT code holds a lanthanide's 4f shell in the core, it uses pslibrary's PAW files with an added f projector. That projector was set by agreement with VASP, so a repeat in VASP isn't wholly independent.", "warnings": ["The 4f electrons of Sm are held in the core, as for a trivalent atom, by pslibrary's PAW files with an added f projector that was set by agreement with VASP.", "Nothing tests how far the two crystals would react in time, or whether this interface could be grown. Other faces, endings or oxygen contents can give very different values."], "caution": "Some of these results are doubtful; see the notes after them.", "substrate": {"formula": "Cu3VSe4", "space_group": "P-43m", "lattice_lengths_A": [5.546, 5.546, 5.546], "face": "(100)", "cells_in_the_ending": 2, "outer_planes_before_relaxing": "Cu, Se₄ at 1.4 Å, Cu₄V₂ at 2.8 Å", "on_the_relaxed_bare_face": "each element's outermost atom lies at a depth of 0.0 Å for Se, 1.3 Å for Cu and 1.4 Å for V", "hse06_gap_eV": 1.7, "r2scan_rvv10_gap_without_spin_orbit_coupling_eV": 0.99, "spin_orbit_coupling_included": true, "bare_ionisation_energy_eV": 5.93, "bare_electron_affinity_eV": 4.24}, "film": {"formula": "Sm2O2Se", "space_group": "P-3m1", "lattice_lengths_A": [3.927, 3.927, 6.93], "face": "(01-11)", "cells_in_the_ending": 1, "outer_planes_before_relaxing": "O, Sm₂Se at 0.9 Å, O at 1.8 Å", "on_the_relaxed_bare_face": "each element's outermost atom lies at a depth of 0.0 Å for O, 0.5 Å for Se and 0.6 Å for Sm", "note": "The lattice lengths are the unstrained crystal's, and the bare levels the strained film's.", "hse06_gap_eV": 2.97, "r2scan_rvv10_gap_without_spin_orbit_coupling_eV": 2.46, "spin_orbit_coupling_included": true, "bare_ionisation_energy_eV": 5.17, "bare_electron_affinity_eV": 2.19}, "fit": "4 cells of Sm₂O₂Se(01-11) on 4 of Cu₃VSe₄(100), with [2-1-10] along [011], in 123.1 Å² and 248 atoms; the film is strained by +1.6% and −0.1% in the plane and −0.2% along its normal", "values": {"valence_offset_eV": -0.13, "conduction_offset_eV": 1.15, "work_of_separation_J_per_m2": 0.66, "shortest_distance_across_A": 2.43, "interface_dipole_eV": -0.9, "alignment": "between types I and II, as the two valence edges are nearly level"}, "standard_errors": {}, "definitions": {"valence_offset_eV": "The film's valence edge less the substrate's.", "conduction_offset_eV": "The film's conduction edge less the substrate's.", "work_of_separation_J_per_m2": "The energy to part the interface into two relaxed slabs, with the film still strained.", "shortest_distance_across_A": "The shortest distance between an atom of the substrate and one of the film.", "interface_dipole_eV": "How far joining raises the film's levels against the substrate's, from where a common vacuum level puts them."}, "search": ["the learned potential PET-MAD, with D3's dispersion, relaxed 32 placings, and has a work of separation of 1.03 J/m² for this one, against its own bare slabs", "Cu₃VSe₄(100) is made neutral by a partly filled outer plane, and ends, before relaxing and in 2 cells of its face, in Cu, Se₄ at 1.4 Å, Cu₄V₂ at 2.8 Å", "Sm₂O₂Se ends, before relaxing and in one cell of its face, in O, Sm₂Se at 0.9 Å, O at 1.8 Å", "the potential has no spin, and was given Y in place of Sm"], "other_endings": [], "bonding": "shortest distance across 2.43 Å (Se–Cu, the film's atom first); contacts within 1.17 times their covalent radii and 0.7 Å of both atoms' shortest: Se–Cu 3.3 per nm² at 2.43–2.57 Å, Sm–Cu 3.3 per nm² at 3.04–3.11 Å, Sm–Se 6.5 per nm² at 3.19–3.42 Å", "structure": {"cell_A": [[5.546, 5.546, 0.0], [-11.093, 11.093, 0.0], [0.0, 0.0, 51.84]], "symbols": "Cu Se Se Se Se Cu Cu V Cu Cu V Se Se Se Se Cu Cu Se Se Se Se Cu Cu V Cu Cu V Se Se Se Se Cu Cu Se Se Se Se Cu Cu V Cu Cu V Se Se Se Se Cu Cu Se Se Se Se Cu Cu V Cu Cu V Se Se Se Se Cu Cu Se Se Se Se Cu Cu V Cu Cu V Se Se Se Se Cu Cu Se Se Se Se Cu Cu V Cu Cu V Se Se Se Se Cu Cu Se Se Se Se Cu Cu V Cu Cu V Se Se Se Se Cu Cu Se Se Se Se Cu Cu V Cu Cu V Se Se Se Se Cu O Sm Se Sm O O Sm Se Sm O O Sm Se Sm O O Sm Se Sm O O Sm Se Sm O O Sm Se Sm O O Sm Se Sm O O Sm Se Sm O O Sm Se Sm O O Sm Se Sm O O Sm Se Sm O O Sm Se Sm O O Sm Se Sm O O Sm Se Sm O O Sm Se Sm O O Sm Se Sm O O Sm Se Sm O O Sm Se Sm O O Sm Se Sm O O Sm Se Sm O O Sm Se Sm O O Sm Se Sm O O Sm Se Sm O O Sm Se Sm O", "substrate_atoms": 128, "positions_from_the_learned_potential_A": [[-2.78, 8.32, 6.53], [-1.39, 9.7, 7.68], [-4.17, 6.93, 7.68], [-1.47, 4.08, 7.62], [1.46, 7.0, 7.62], [0.02, 8.27, 9.01], [2.73, 5.56, 9.01], [-2.78, 8.31, 9.07], [-0.02, 2.81, 9.01], [-2.74, 5.52, 9.01], [2.77, 8.31, 8.99], [1.41, 4.13, 10.39], [-1.42, 6.96, 10.39], [1.41, 9.67, 10.37], [4.13, 6.96, 10.37], [-2.77, 8.32, 11.79], [-2.77, 2.77, 11.79], [-1.42, 9.68, 13.21], [-4.13, 6.96, 13.21], [-1.42, 4.13, 13.21], [1.42, 6.96, 13.21], [0.0, 8.32, 14.57], [2.77, 5.55, 14.57], [-2.77, 8.32, 14.57], [0.0, 2.77, 14.57], [-2.77, 5.55, 14.57], [-2.77, 2.77, 14.57], [1.42, 4.13, 15.93], [-1.42, 6.96, 15.93], [-4.13, 4.13, 15.93], [-1.42, 1.42, 15.93], [-2.77, 8.32, 17.34], [-2.77, 2.77, 17.34], [-1.42, 9.68, 18.76], [-4.13, 6.96, 18.76], [-1.42, 4.13, 18.76], [1.42, 6.96, 18.76], [0.0, 8.32, 20.11], [2.77, 5.55, 20.11], [-2.77, 8.32, 20.11], [0.0, 2.77, 20.11], [-2.77, 5.55, 20.11], [-2.77, 2.77, 20.11], [1.42, 4.13, 21.47], [-1.42, 6.96, 21.47], [-4.13, 4.13, 21.47], [-1.42, 1.42, 21.47], [-2.77, 8.31, 22.89], [-2.74, 2.82, 22.88], [-1.41, 9.64, 24.33], [-4.1, 6.9, 24.29], [-1.4, 4.23, 24.26], [1.45, 7.05, 24.33], [0.03, 8.34, 25.77], [2.89, 5.62, 25.58], [-2.8, 8.3, 25.66], [0.09, 2.93, 25.57], [-2.7, 5.59, 25.72], [-2.69, 2.85, 25.64], [1.52, 4.26, 26.93], [-1.47, 7.07, 27.13], [-4.02, 4.17, 27.11], [-1.24, 1.5, 26.9], [-2.2, 3.16, 28.36], [2.76, 2.77, 6.53], [-6.93, 15.25, 7.68], [1.38, 1.38, 7.68], [-7.01, 9.63, 7.62], [-4.09, 12.55, 7.62], [-5.53, 13.82, 9.01], [-2.82, 11.11, 9.01], [-8.32, 13.86, 9.07], [-5.57, 8.36, 9.01], [-8.28, 11.07, 9.01], [-2.78, 13.86, 8.99], [-4.13, 9.67, 10.39], [-6.97, 12.5, 10.39], [-4.13, 15.22, 10.37], [-1.42, 12.5, 10.37], [-8.32, 13.87, 11.79], [-8.32, 8.32, 11.79], [-6.96, 15.22, 13.21], [-9.68, 12.51, 13.21], [-6.96, 9.68, 13.21], [-4.13, 12.51, 13.21], [-5.55, 13.87, 14.57], [-2.77, 11.09, 14.57], [-8.32, 13.87, 14.57], [-5.55, 8.32, 14.57], [-8.32, 11.09, 14.57], [-8.32, 8.32, 14.57], [-4.13, 9.68, 15.93], [-6.96, 12.51, 15.93], [-9.68, 9.68, 15.93], [-6.96, 6.96, 15.93], [-8.32, 13.87, 17.34], [-8.32, 8.32, 17.34], [-6.96, 15.22, 18.76], [-9.68, 12.51, 18.76], [-6.96, 9.68, 18.76], [-4.13, 12.51, 18.76], [-5.55, 13.87, 20.11], [-2.77, 11.09, 20.11], [-8.32, 13.87, 20.11], [-5.55, 8.32, 20.11], [-8.32, 11.09, 20.11], [-8.32, 8.32, 20.11], [-4.13, 9.68, 21.47], [-6.96, 12.51, 21.47], [-9.68, 9.68, 21.47], [-6.96, 6.96, 21.47], [-8.3, 13.88, 22.89], [-2.8, 13.85, 22.88], [-6.89, 15.2, 24.29], [-9.63, 12.53, 24.33], [-7.03, 9.66, 24.33], [-4.21, 12.5, 24.25], [-5.57, 13.81, 25.72], [-2.91, 11.03, 25.56], [2.81, 2.82, 25.66], [-5.6, 8.22, 25.58], [-8.33, 11.09, 25.77], [-2.83, 13.8, 25.63], [-4.24, 9.6, 26.93], [-7.05, 12.58, 27.12], [-4.15, 15.13, 27.1], [-1.48, 12.35, 26.9], [-3.12, 13.33, 28.36], [0.14, 9.63, 45.31], [-3.34, 4.79, 44.8], [-7.12, 8.57, 44.9], [-1.3, 11.08, 44.44], [-4.79, 6.25, 43.75], [-2.93, 4.39, 42.64], [1.94, 7.82, 41.99], [-1.93, 11.7, 41.76], [-4.39, 5.86, 41.61], [0.48, 9.32, 40.94], [2.25, 7.48, 39.77], [-2.61, 12.24, 39.02], [-5.04, 6.48, 38.87], [0.85, 9.03, 38.72], [-2.62, 4.09, 37.98], [-2.22, 11.95, 36.72], [-5.69, 7.0, 35.97], [0.2, 9.56, 35.83], [-2.24, 3.8, 35.68], [-7.09, 8.56, 34.93], [-5.28, 6.75, 33.76], [-0.42, 10.19, 33.09], [-2.92, 4.33, 32.93], [-6.74, 8.24, 32.74], [-1.88, 11.69, 32.1], [-0.02, 9.82, 30.95], [-3.59, 5.07, 30.23], [-0.7, 4.55, 29.74], [-1.47, 11.31, 29.92], [-5.0, 6.52, 29.47], [-6.79, 13.79, 45.31], [-4.72, 14.5, 44.8], [2.59, 7.18, 44.9], [2.86, 4.14, 44.44], [-6.18, 15.95, 43.75], [-4.32, 14.1, 42.64], [-4.99, 11.98, 41.99], [2.23, 4.77, 41.76], [-5.77, 15.57, 41.61], [-6.46, 13.48, 40.94], [-4.68, 11.64, 39.77], [1.55, 5.31, 39.02], [4.67, 5.09, 38.87], [-6.08, 13.19, 38.72], [-4.01, 13.8, 37.98], [1.94, 5.01, 36.72], [4.02, 5.62, 35.97], [-6.74, 13.72, 35.83], [-3.62, 13.5, 35.68], [2.61, 7.18, 34.93], [4.36, 5.29, 33.76], [-7.42, 14.31, 33.07], [-4.3, 14.05, 32.93], [2.9, 6.78, 32.74], [2.18, 4.68, 32.05], [-7.03, 13.93, 30.93], [-5.03, 14.72, 30.24], [-7.28, 9.0, 29.93], [2.58, 4.29, 29.85], [4.61, 5.04, 29.47], [-2.63, 6.86, 45.31], [-0.56, 7.57, 44.8], [-4.34, 11.34, 44.9], [-4.08, 8.3, 44.44], [-2.02, 9.02, 43.75], [-0.16, 7.17, 42.64], [-0.83, 5.05, 41.99], [-4.71, 8.93, 41.76], [-1.61, 8.63, 41.61], [-2.3, 6.55, 40.94], [-0.52, 4.7, 39.77], [-5.38, 9.47, 39.02], [-2.27, 9.25, 38.87], [-1.93, 6.26, 38.72], [0.15, 6.87, 37.98], [-4.99, 9.17, 36.72], [-2.92, 9.78, 35.97], [-2.58, 6.79, 35.83], [0.54, 6.57, 35.68], [-4.32, 11.34, 34.93], [-2.52, 9.51, 33.77], [-3.2, 7.44, 33.07], [-0.16, 7.09, 32.9], [-3.97, 11.02, 32.73], [-4.65, 8.94, 32.05], [-2.8, 7.06, 30.93], [-0.82, 7.82, 30.18], [2.13, 7.32, 29.94], [-4.25, 8.54, 29.85], [-2.22, 9.32, 29.52], [-9.56, 11.02, 45.31], [-7.5, 11.73, 44.8], [-0.18, 4.41, 44.9], [0.08, 1.37, 44.44], [-8.95, 13.18, 43.75], [-7.09, 11.32, 42.64], [-7.76, 9.21, 41.99], [-0.55, 1.99, 41.76], [-8.55, 12.79, 41.61], [-9.23, 10.71, 40.94], [-7.45, 8.86, 39.77], [-1.22, 2.53, 39.02], [1.89, 2.32, 38.87], [-8.86, 10.42, 38.72], [-6.78, 11.03, 37.98], [-0.83, 2.24, 36.72], [1.24, 2.84, 35.97], [-9.51, 10.95, 35.83], [-6.4, 10.73, 35.68], [-0.16, 4.4, 34.93], [1.59, 2.53, 33.77], [-10.18, 11.53, 33.09], [-7.05, 11.29, 32.9], [0.11, 4.01, 32.73], [-0.57, 1.91, 32.1], [-9.78, 11.15, 30.95], [-7.78, 11.95, 30.18], [-4.52, 11.83, 29.75], [-0.18, 1.5, 29.92], [1.81, 2.26, 29.52]], "relaxed_positions_A": [[-2.78, 8.32, 6.53], [-1.39, 9.7, 7.68], [-4.17, 6.93, 7.68], [-1.47, 4.08, 7.62], [1.46, 7.0, 7.62], [0.02, 8.27, 9.01], [2.73, 5.56, 9.01], [-2.78, 8.31, 9.07], [-0.02, 2.81, 9.01], [-2.74, 5.52, 9.01], [2.77, 8.31, 8.99], [1.41, 4.13, 10.39], [-1.42, 6.96, 10.39], [1.41, 9.67, 10.37], [4.13, 6.96, 10.37], [-2.77, 8.32, 11.79], [-2.77, 2.77, 11.79], [-1.42, 9.68, 13.21], [-4.13, 6.96, 13.21], [-1.42, 4.13, 13.21], [1.42, 6.96, 13.21], [0.0, 8.32, 14.57], [2.77, 5.55, 14.57], [-2.77, 8.32, 14.57], [0.0, 2.77, 14.57], [-2.77, 5.55, 14.57], [-2.77, 2.77, 14.57], [1.42, 4.13, 15.93], [-1.42, 6.96, 15.93], [-4.13, 4.13, 15.93], [-1.42, 1.42, 15.93], [-2.77, 8.32, 17.34], [-2.77, 2.77, 17.34], [-1.42, 9.68, 18.76], [-4.13, 6.96, 18.76], [-1.42, 4.13, 18.76], [1.42, 6.96, 18.76], [0.0, 8.32, 20.11], [2.77, 5.55, 20.11], [-2.77, 8.32, 20.11], [0.0, 2.77, 20.11], [-2.77, 5.55, 20.11], [-2.77, 2.77, 20.11], [1.42, 4.13, 21.47], [-1.42, 6.96, 21.47], [-4.13, 4.13, 21.47], [-1.42, 1.42, 21.47], [-2.78, 8.3, 22.88], [-2.75, 2.8, 22.87], [-1.41, 9.64, 24.3], [-4.12, 6.9, 24.26], [-1.38, 4.21, 24.21], [1.45, 7.03, 24.32], [0.02, 8.34, 25.75], [2.87, 5.6, 25.58], [-2.8, 8.3, 25.64], [0.08, 2.9, 25.53], [-2.69, 5.59, 25.65], [-2.69, 2.84, 25.6], [1.5, 4.22, 26.91], [-1.47, 7.04, 27.08], [-3.99, 4.17, 27.04], [-1.27, 1.5, 26.89], [-2.22, 3.16, 28.32], [2.76, 2.77, 6.53], [-6.93, 15.25, 7.68], [1.38, 1.38, 7.68], [-7.01, 9.63, 7.62], [-4.09, 12.55, 7.62], [-5.53, 13.82, 9.01], [-2.82, 11.11, 9.01], [-8.32, 13.86, 9.07], [-5.57, 8.36, 9.01], [-8.28, 11.07, 9.01], [-2.78, 13.86, 8.99], [-4.13, 9.67, 10.39], [-6.97, 12.5, 10.39], [-4.13, 15.22, 10.37], [-1.42, 12.5, 10.37], [-8.32, 13.87, 11.79], [-8.32, 8.32, 11.79], [-6.96, 15.22, 13.21], [-9.68, 12.51, 13.21], [-6.96, 9.68, 13.21], [-4.13, 12.51, 13.21], [-5.55, 13.87, 14.57], [-2.77, 11.09, 14.57], [-8.32, 13.87, 14.57], [-5.55, 8.32, 14.57], [-8.32, 11.09, 14.57], [-8.32, 8.32, 14.57], [-4.13, 9.68, 15.93], [-6.96, 12.51, 15.93], [-9.68, 9.68, 15.93], [-6.96, 6.96, 15.93], [-8.32, 13.87, 17.34], [-8.32, 8.32, 17.34], [-6.96, 15.22, 18.76], [-9.68, 12.51, 18.76], [-6.96, 9.68, 18.76], [-4.13, 12.51, 18.76], [-5.55, 13.87, 20.11], [-2.77, 11.09, 20.11], [-8.32, 13.87, 20.11], [-5.55, 8.32, 20.11], [-8.32, 11.09, 20.11], [-8.32, 8.32, 20.11], [-4.13, 9.68, 21.47], [-6.96, 12.51, 21.47], [-9.68, 9.68, 21.47], [-6.96, 6.96, 21.47], [-8.3, 13.88, 22.88], [-2.8, 13.85, 22.86], [-6.89, 15.22, 24.26], [-9.63, 12.51, 24.3], [-7.03, 9.65, 24.31], [-4.2, 12.48, 24.21], [-5.58, 13.79, 25.65], [-2.89, 11.02, 25.53], [2.81, 2.81, 25.64], [-5.59, 8.24, 25.58], [-8.32, 11.08, 25.75], [-2.83, 13.79, 25.6], [-4.21, 9.6, 26.91], [-7.03, 12.57, 27.08], [-4.16, 15.1, 27.04], [-1.49, 12.38, 26.89], [-3.14, 13.33, 28.32], [0.09, 9.67, 45.62], [-3.39, 4.84, 45.11], [-7.17, 8.61, 45.21], [-1.36, 11.12, 44.75], [-4.85, 6.29, 44.06], [-2.98, 4.43, 42.95], [1.89, 7.86, 42.3], [-1.99, 11.74, 42.07], [-4.44, 5.9, 41.92], [0.42, 9.36, 41.25], [2.2, 7.52, 40.08], [-2.66, 12.28, 39.33], [-5.09, 6.52, 39.18], [0.8, 9.07, 39.03], [-2.68, 4.13, 38.29], [-2.27, 11.99, 37.03], [-5.74, 7.04, 36.29], [0.14, 9.6, 36.14], [-2.29, 3.84, 35.99], [-7.15, 8.6, 35.24], [-5.34, 6.77, 34.0], [-0.45, 10.18, 33.29], [-2.94, 4.36, 33.13], [-6.81, 8.27, 32.94], [-1.92, 11.69, 32.25], [-0.06, 9.79, 31.09], [-3.57, 4.99, 30.34], [-0.65, 4.58, 29.77], [-1.5, 11.3, 30.01], [-4.99, 6.46, 29.46], [-6.84, 13.83, 45.62], [-4.78, 14.54, 45.11], [2.54, 7.22, 45.21], [2.8, 4.18, 44.75], [-6.23, 15.99, 44.06], [-4.37, 14.14, 42.95], [-5.04, 12.02, 42.3], [2.17, 4.81, 42.07], [-5.82, 15.61, 41.92], [-6.51, 13.52, 41.25], [-4.73, 11.68, 40.08], [1.5, 5.35, 39.33], [4.61, 5.13, 39.18], [-6.14, 13.23, 39.03], [-4.06, 13.84, 38.29], [1.89, 5.05, 37.03], [3.96, 5.66, 36.29], [-6.79, 13.76, 36.14], [-3.67, 13.54, 35.99], [2.56, 7.22, 35.24], [4.33, 5.35, 34.0], [-7.41, 14.33, 33.28], [-4.33, 14.06, 33.13], [2.86, 6.84, 32.94], [2.18, 4.72, 32.19], [-7.02, 13.95, 31.06], [-4.96, 14.69, 30.34], [-7.35, 8.93, 30.0], [2.58, 4.32, 29.92], [4.66, 5.01, 29.46], [-2.68, 6.9, 45.62], [-0.62, 7.61, 45.11], [-4.39, 11.38, 45.21], [-4.13, 8.34, 44.75], [-2.07, 9.06, 44.06], [-0.21, 7.21, 42.95], [-0.88, 5.09, 42.3], [-4.76, 8.97, 42.07], [-1.66, 8.67, 41.92], [-2.35, 6.59, 41.25], [-0.57, 4.74, 40.08], [-5.43, 9.51, 39.33], [-2.32, 9.29, 39.18], [-1.98, 6.3, 39.03], [0.1, 6.91, 38.29], [-5.04, 9.21, 37.03], [-2.97, 9.82, 36.29], [-2.63, 6.83, 36.14], [0.49, 6.61, 35.99], [-4.37, 11.38, 35.24], [-2.59, 9.54, 34.01], [-3.22, 7.42, 33.28], [-0.17, 7.11, 33.09], [-4.04, 11.04, 32.94], [-4.7, 8.94, 32.19], [-2.83, 7.05, 31.06], [-0.8, 7.73, 30.25], [2.18, 7.38, 30.0], [-4.29, 8.54, 29.92], [-2.21, 9.26, 29.5], [-9.62, 11.06, 45.62], [-7.55, 11.77, 45.11], [-0.24, 4.45, 45.21], [0.03, 1.41, 44.75], [-9.01, 13.22, 44.06], [-7.14, 11.37, 42.95], [-7.82, 9.25, 42.3], [-0.6, 2.04, 42.07], [-8.6, 12.83, 41.92], [-9.28, 10.75, 41.25], [-7.51, 8.9, 40.08], [-1.27, 2.57, 39.33], [1.84, 2.36, 39.18], [-8.91, 10.46, 39.03], [-6.84, 11.07, 38.29], [-0.88, 2.28, 37.03], [1.19, 2.88, 36.29], [-9.56, 10.99, 36.14], [-6.45, 10.77, 35.99], [-0.21, 4.44, 35.24], [1.56, 2.59, 34.01], [-10.16, 11.55, 33.3], [-7.08, 11.3, 33.09], [0.08, 4.07, 32.93], [-0.57, 1.95, 32.25], [-9.77, 11.18, 31.09], [-7.71, 11.92, 30.25], [-4.56, 11.77, 29.77], [-0.18, 1.53, 30.01], [1.86, 2.23, 29.5]], "largest_force_eV_per_A": 0.039}, "notes_on_the_results": {"warnings": ["Cu₃VSe₄'s bare levels, and so the dipole, are those of its partly filled plane, and may be far from a real surface's. So may the line-up, where the crystals hardly bond.", "Alone, the slab of Cu₃VSe₄ has rearranged, moving an atom of Cu by 3.9 Å. Its bare levels are that slab's, and the work is measured against it.", "The method joins the film to the table's slab again only where under 0.5 J/m² of work is left, so this joined cell is the search's own, and may not be the lowest. A lower one would have a higher work, and could have another line-up and dipole.", "The comparison with measurements had each search's own bare slabs and joined cell, so it doesn't test a work that is found this way."]}, "run_times": ["structure search with the learned potential PET-MAD and D3 (248 atoms): 356 s on 16 vCPUs (AMD EPYC).", "r²SCAN+rVV10 potentials and edges of a bulk crystal in our DFT code, 2 runs (5 to 8 atoms): 6 to 9 s each on 16 vCPUs (Intel Xeon).", "HSE06 band edges of a bulk crystal in our DFT code (8 atoms): 11 s on 16 vCPUs (Intel Xeon).", "HSE06 band edges of a bulk crystal in our DFT code (5 atoms): 87 s on 16 vCPUs (Intel Xeon).", "r²SCAN+rVV10 relaxation of a slab in our DFT code, 3 runs (120 to 248 atoms): 299 to 3,787 s each on 16 vCPUs (AMD EPYC).", "r²SCAN+rVV10 single point of a slab in our DFT code (248 atoms): 801 s on 60 vCPUs (Intel Xeon).", "r²SCAN+rVV10 single point of a slab in our DFT code, 2 runs (120 to 128 atoms): 177 to 325 s each on 16 vCPUs (AMD EPYC).", "r²SCAN+rVV10 single point of the table's slab in our DFT code (128 atoms): 312 s on 16 vCPUs (Intel Xeon).", "HSE06 band edges of Cu₃VSe₄, at listed points and over the zone, in our DFT code (8 atoms): 19 s on 16 vCPUs (AMD EPYC).", "HSE06 band edges of Sm₂O₂Se, at listed points and over the zone, in our DFT code (5 atoms): 13 s on 16 vCPUs (AMD EPYC)."]}